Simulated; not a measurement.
{"formula": "La3MoC3", "space_group": "Cmcm", "property": "Bader charges", "method": {"name": "r²SCAN, with Bader's analysis of the density", "program": "our DFT code", "known_error": "In our tests on over 100 crystals, our DFT code's and VASP's mean charges of an element differed by 0.01 e in the median, and by about 0.3 e at most, in perchlorates, where our DFT code's match a calculation with all the electrons."}, "notes": ["A Bader charge is not an oxidation state: in a salt it's usually smaller, and in an alloy it also counts how the atoms share the space.", "Our own script averages the atoms' charges, and gives any maximum of the density on a bond between two like atoms of a non-metal or metalloid to those atoms.", "Electrons between the atoms, as in an electride, count as an atom's unless the density has a maximum there."], "values": {"mean_charges_e": {"La": 1.53, "Mo": 0.69, "C": -1.76}, "mean_basin_volumes_Å3": {"La": 22.2, "Mo": 19.8, "C": 18.1}}, "structure": {"cell": {"a": 9.071, "b": 11.039, "c": 5.616}, "sites": [["La", "4c", 0, 0.1134, 0.25], ["La", "8g", 0.2046, 0.3828, 0.25], ["Mo", "4c", 0, 0.696, 0.25], ["C", "4c", 0, 0.8753, 0.25], ["C", "8g", 0.1951, 0.6205, 0.25]], "relaxed_in": "r²SCAN", "starting_structure": "a guess, made by putting other elements into a structure that a learned potential had relaxed, and scaling its cell"}, "ground_state": {"method": "r²SCAN", "program": "our DFT code", "energy_above_hull_meV_per_atom": 24, "magnetic_order": "none"}, "run_times": {"this_property": ["Our DFT code, r²SCAN single point with Bader charges (14 atoms, 336 k-points): 15 s on 16 vCPUs (AMD EPYC)."]}}